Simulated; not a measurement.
{"formula": "SrHf4S8", "space_group": "R-3m", "property": "plasma frequency and Fermi velocity", "method": {"name": "r²SCAN", "program": "The DFT code and BoltzTraP2 26.3.1", "known_error": "In our tests on 28 metals, its plasma frequencies missed the measured ones by 13% in the median and were mostly too high, most of all in the magnets Fe and FeSn, at 1.7 and 2.6 times the measured."}, "notes": ["BoltzTraP2 interpolated the bands from 198 irreducible k-points. The sums over the Fermi surface are at 300 K, without spin–orbit coupling. The plasma frequency is Drude's, unscreened. All electrons are taken to have one mean free path λ, which isn't calculated. Correlations that make electrons heavier are left out."], "values": {"plasma_frequency_eV": 2.94, "rms_fermi_velocity_1e5_m_per_s": 5.03, "resistivity_times_mean_free_path_1e-16_ohm_m2": 29.3, "lowest_plasma_frequency_eV": 0.94, "highest_plasma_frequency_eV": 3.54, "resistivity_times_mean_free_path_along_best_axis_1e-16_ohm_m2": 20.3, "resistivity_times_mean_free_path_along_worst_axis_1e-16_ohm_m2": 249}, "structure": {"cell": {"a": 7.23, "c": 21.398}, "sites": [["Sr", "3a", 0, 0, 0], ["Hf", "3b", 0, 0, 0.5], ["Hf", "9d", 0.5, 0, 0.5], ["S", "6c", 0, 0, 0.2347], ["S", "18h", 0.1652, 0.8348, 0.5697]], "relaxed_in": "r²SCAN", "starting_structure": "a guess, made by putting other elements into another crystal's structure, and relaxing or resizing it with learned potentials"}, "ground_state": {"method": "r²SCAN", "program": "dft", "energy_above_hull_meV_per_atom": 0, "magnetic_order": "none"}, "notes_on_the_results": {"notes": ["The plasma frequency is 3.54 eV in the ab plane and 0.94 along c, with a root mean square of 2.94. On their own k-mesh, these sums have 0.32 states per eV and atom at the Fermi level.", "The resistivity times λ is 20.3 × 10⁻¹⁶ Ω m² in the ab plane and 249 along c, with a harmonic mean of 29.3."]}, "run_times": {"this_property": ["r²SCAN single point with band energies, 5 runs (13 atoms, 196 k-points): from 9 s (bands at 32 k-points) to 37 s (bands at 320 k-points) on 16 vCPUs (AMD EPYC), summing to 1.9 min.", "BoltzTraP2, band interpolation and Boltzmann transport, 3 runs (13 atoms, 3 bands): from 3 s (32 irreducible k-points) to 3 s (198 irreducible k-points) on 4 vCPUs (AMD EPYC), summing to 9 s.", "Together these used 32 vCPU-minutes."]}}